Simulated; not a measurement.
{"series": "Diffusion of Re along interfaces of Mo (bcc)", "what_changes": "the liner or cap", "about": "These values are gathered from the members' own records, and the series may have further members that aren't given here. A pair of members is compared in the methods that have both. The methods disagree on it if two put it in opposite orders, each by more than any stated margin, and it's otherwise too close to tell if one is within that margin. Signs are counted likewise. A percentage is null where the mean size is within the margin. Agreement between methods doesn't show that they're right.", "quantities": [{"quantity": "activation energy in the easiest direction, in eV", "methods_and_checks": ["r²SCAN forms and saddles in the DFT code, from a learned potential's search, with the other methods as single points on those structures, scaled to their own lattices. They're at 0 K, with one defect in a small periodic cell. Each activation energy counts from the lowest state in its own cell, so an interface that binds the mover can have a higher one than the crystal and still carry more. H, B, C, N and O were made to travel only as interstitials. Guests weren't tried inside the liner or cap. This sort missed its lab check, of activation energies along wires' interfaces. Differences between liners or caps were off by 0.39 eV, or 128% of their measured size. Real liners and caps are often amorphous, and ours are crystals."], "members": [{"member": "coincidence interface of Mo(001) with TiN(001)", "r²SCAN": 3.21, "PBEsol": 3.12, "RPBE": 2.9}, {"member": "coincidence interface of Mo(110) with Si-terminated 3C-SiC(111)", "r²SCAN": 3.15, "PBEsol": 3.33, "RPBE": 2.92}, {"member": "coincidence interface of Mo(110) with Ta-terminated WC-type TaN(0001)", "r²SCAN": 4.31, "PBEsol": 4.17, "RPBE": 3.89}, {"member": "coincidence interface of Mo(110) with Ti-terminated TiN(111)", "r²SCAN": 4.31, "PBEsol": 4.15, "RPBE": 3.84}, {"member": "coincidence interface of Mo(110) with β-Si3N4(0001)", "r²SCAN": 4.11, "PBEsol": 4.09, "RPBE": 3.68}], "agreement": {"margin": 0.05, "all methods": {"on_each_member's_sign": {"agree": 5, "disagree": 0}, "on_each_pair's_order": {"agree": 8, "disagree": 1, "too_close_to_tell": 1}}, "PBEsol against r²SCAN": {"on_each_member's_sign": {"agree": 5, "disagree": 0}, "on_each_pair's_order": {"agree": 8, "disagree": 1, "too_close_to_tell": 1}, "mean_difference": -0.046, "mean_absolute_difference_as_percent_of_the_mean_size": 3.1, "mean_absolute_difference_in_changes_between_members_as_percent_of_their_mean_size": 23.4}, "RPBE against r²SCAN": {"on_each_member's_sign": {"agree": 5, "disagree": 0}, "on_each_pair's_order": {"agree": 8, "disagree": 0, "too_close_to_tell": 2}, "mean_difference": -0.372, "mean_absolute_difference_as_percent_of_the_mean_size": 9.7, "mean_absolute_difference_in_changes_between_members_as_percent_of_their_mean_size": 17.5}}}, {"quantity": "segregation energy of the lowest state, in eV (negative where it's bound)", "methods_and_checks": ["r²SCAN forms and saddles in the DFT code, from a learned potential's search, with the other methods as single points on those structures, scaled to their own lattices. They're at 0 K, with one defect in a small periodic cell. Each activation energy counts from the lowest state in its own cell, so an interface that binds the mover can have a higher one than the crystal and still carry more. H, B, C, N and O were made to travel only as interstitials. Guests weren't tried inside the liner or cap. This sort missed its lab check, of activation energies along wires' interfaces. Differences between liners or caps were off by 0.39 eV, or 128% of their measured size. Real liners and caps are often amorphous, and ours are crystals."], "members": [{"member": "coincidence interface of Mo(001) with TiN(001)", "r²SCAN": -0.74, "PBEsol": -0.65, "RPBE": -0.66}, {"member": "coincidence interface of Mo(110) with Si-terminated 3C-SiC(111)", "r²SCAN": -0.2, "PBEsol": -0.2, "RPBE": -0.2}, {"member": "coincidence interface of Mo(110) with Ta-terminated WC-type TaN(0001)", "r²SCAN": -0.28, "PBEsol": -0.28, "RPBE": -0.27}, {"member": "coincidence interface of Mo(110) with Ti-terminated TiN(111)", "r²SCAN": -0.32, "PBEsol": -0.3, "RPBE": -0.29}, {"member": "coincidence interface of Mo(110) with β-Si3N4(0001)", "r²SCAN": -0.45, "PBEsol": -0.45, "RPBE": -0.43}], "agreement": {"margin": 0.05, "all methods": {"on_each_member's_sign": {"agree": 5, "disagree": 0}, "on_each_pair's_order": {"agree": 9, "disagree": 0, "too_close_to_tell": 1}}, "PBEsol against r²SCAN": {"on_each_member's_sign": {"agree": 5, "disagree": 0}, "on_each_pair's_order": {"agree": 9, "disagree": 0, "too_close_to_tell": 1}, "mean_difference": 0.022, "mean_absolute_difference_as_percent_of_the_mean_size": 5.5, "mean_absolute_difference_in_changes_between_members_as_percent_of_their_mean_size": 16.0}, "RPBE against r²SCAN": {"on_each_member's_sign": {"agree": 5, "disagree": 0}, "on_each_pair's_order": {"agree": 9, "disagree": 0, "too_close_to_tell": 1}, "mean_difference": 0.028, "mean_absolute_difference_as_percent_of_the_mean_size": 7.0, "mean_absolute_difference_in_changes_between_members_as_percent_of_their_mean_size": 14.4}}}, {"quantity": "activation energy in the easiest direction less the perfect crystal's, in eV"}, {"quantity": "activation energy of that mover's dilute flux in the easiest direction less the perfect crystal's, in eV (with the segregation energy counted)"}]}